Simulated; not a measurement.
{"formula": "RaMg3Pb2", "space_group": "C2/m", "property": "plasma frequency and Fermi velocity", "method": {"name": "r²SCAN", "program": "The DFT code and BoltzTraP2 26.3.1", "known_error": "In our tests on 28 metals, its plasma frequencies missed the measured ones by 13% in the median and were mostly too high, most of all in the magnets Fe and FeSn, at 1.7 and 2.6 times the measured."}, "notes": ["BoltzTraP2 interpolated the bands from 3302 irreducible k-points. The sums over the Fermi surface are at 300 K, without spin–orbit coupling. The plasma frequency is Drude's, unscreened. All electrons are taken to have one mean free path λ, which isn't calculated. Correlations that make electrons heavier are left out.", "The remaining notes are on the crystal's structure and ground state.", "Nearly all the compounds of Ra from which the hull is built are copies of like elements' compounds, so a missing competing phase is likelier than usual."], "values": {"plasma_frequency_eV": 1.91, "rms_fermi_velocity_1e5_m_per_s": 4.14, "resistivity_times_mean_free_path_1e-16_ohm_m2": 63.0, "lowest_plasma_frequency_eV": 1.53, "highest_plasma_frequency_eV": 2.39, "resistivity_times_mean_free_path_along_best_axis_1e-16_ohm_m2": 49.6, "resistivity_times_mean_free_path_along_worst_axis_1e-16_ohm_m2": 76.5}, "structure": {"cell": {"a": 18.503, "b": 4.821, "c": 9.24, "beta": 115.01}, "sites": [["Ra", "4i", 0.1417, 0, 0.0536], ["Mg", "4i", 0.0489, 0, 0.3886], ["Mg", "4i", 0.3149, 0, 0.5455], ["Mg", "4i", 0.4122, 0, 0.3535], ["Pb", "4i", 0.1993, 0, 0.6944], ["Pb", "4i", 0.4818, 0, 0.8064]], "relaxed_in": "r²SCAN", "starting_structure": "a guess, made by putting other elements into another crystal's structure, with its cell estimated from like compounds, by learned potentials and a fit to DFT's volumes"}, "ground_state": {"method": "r²SCAN", "program": "dft", "energy_above_hull_meV_per_atom": 11, "magnetic_order": "none"}, "notes_on_the_results": {"notes": ["The plasma frequency is 2.39 eV at 3° from c, 1.71 along b and 1.53 at 3° from the normal to the bc plane, with a root mean square of 1.91. On their own k-mesh, these sums have 0.25 states per eV and atom at the Fermi level.", "The resistivity times λ is 49.6 × 10⁻¹⁶ Ω m² along c, 69.7 along b and 76.5 normal to the bc plane, with a harmonic mean of 63.0.", "The remaining notes are on the crystal's structure and ground state.", "Spin–orbit coupling takes the ground state's density of states at the Fermi level from 0.25 to 0.34 per eV per atom."]}, "run_times": {"this_property": ["r²SCAN single point with band energies, 10 runs (12 atoms, 135 k-points): from 26 s (bands at 58 k-points) to 5.4 min (bands at 1,651 k-points) on 16 vCPUs (Intel Xeon), summing to 20 min.", "BoltzTraP2, band interpolation and Boltzmann transport, 4 runs (12 atoms, 5 bands): from 3 s (58 irreducible k-points) to 10 s (1,234 irreducible k-points) on 4 vCPUs (AMD EPYC), summing to 20 s.", "BoltzTraP2, band interpolation and Boltzmann transport (12 atoms, 5 bands, 3,302 irreducible k-points): 20 s on 32 vCPUs (AMD EPYC).", "Together these used 5.7 vCPU-hours."]}}